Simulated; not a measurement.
{"formula": "TlPb4Sb3O13", "space_group": "R3m", "property": "orbital make-up of the electronic states", "method": {"name": "r²SCAN, with Löwdin's projections of the states", "program": "our DFT code", "known_error": "In our tests on 61 crystals, our DFT code and VASP agreed within 0.05 eV on a centre and 1 point on a share nine times in ten, but another choice of orbitals often changes a share by 10 to 60% of itself, and typically moves a centre by 0.1 eV, or by 0.3 for an early metal's d and 0.7 for a metal's p."}, "notes": ["Our DFT code projects the states on free atoms' orbitals, made orthogonal by Löwdin's method, and our own script averages over energy, so counts and shares are approximate.", "A shell's centre is the mean energy of the middle 80% of its filled states, over all its element's atoms, and its marks are the means around their 10% and 90% points. Its count includes its share of the bonds, so a formally empty shell has one too.", "What a shell has below the lowest energy that is counted, as in the 2s bands of N, O and F, is left out, so its count can be short.", "Energies are from the valence-band top, and states are counted down to −12 eV, or −17 for Tl 6s, Pb 6s and Sb 5s. A shell may have gaps between its marks, so its centre is a mean and needn't be a level. Weight in a distant band can pull a mark far out, and the centre too.", "The shares of the highest filled and the lowest empty state are means over any states that are degenerate with them. Those within 0.3 eV can differ, since a flatter band nearby can outweigh that state.", "The rest of the states lies in shells that aren't named, such as most elements' outer s, or in no orbital, as between the atoms.", "These states are calculated without spin–orbit coupling, which would split Pb 6p, Sb 5p and Tl 6p.", "The remaining notes are on the crystal's structure and ground state.", "The gap in r²SCAN is typically 20 to 30% too narrow, by our tests.", "With spin–orbit coupling a gap in r²SCAN is usually too narrow, so it needn't be nearer the real one than the gap without."], "values": {"filled_shells": {"Tl 6s": {"electrons_per_atom": 0.8, "centre_eV": -5.5, "lower_mark_eV": -7.2, "upper_mark_eV": -3.4}, "Tl 6p": {"electrons_per_atom": 0.7, "centre_eV": -3.4, "lower_mark_eV": -6.1, "upper_mark_eV": -1.7}, "Pb 6s": {"electrons_per_atom": 1.8, "centre_eV": -5.44, "lower_mark_eV": -7.5, "upper_mark_eV": -0.3}, "Pb 6p": {"electrons_per_atom": 1.0, "centre_eV": -2.92, "lower_mark_eV": -5.3, "upper_mark_eV": -1.1}, "Sb 5s": {"electrons_per_atom": 0.7, "centre_eV": -8.24, "lower_mark_eV": -9.9, "upper_mark_eV": -5.0}, "Sb 5p": {"electrons_per_atom": 1.1, "centre_eV": -4.84, "lower_mark_eV": -7.2, "upper_mark_eV": -2.8}, "O 2p": {"electrons_per_atom": 5.0, "centre_eV": -2.54, "lower_mark_eV": -6.2, "upper_mark_eV": -0.7}}, "shares_within_0.3_eV_of_the_valence_band_top_percent": {"O 2p": 73, "Pb 6s": 21, "Pb 6p": 3, "the rest": 3}, "shares_within_0.3_eV_of_the_conduction_band_bottom_percent": {"Pb 6p": 58, "O 2p": 11, "Sb 5s": 7, "Tl 6s": 5, "Pb 6s": 2, "Sb 5p": 1, "Tl 6p": 1, "the rest": 15}, "shares_of_the_highest_filled_state_percent": {"O 2p": 69, "Pb 6s": 25, "Pb 6p": 3, "Sb 5p": 1, "the rest": 2}, "shares_of_the_lowest_empty_state_percent": {"Pb 6p": 62, "O 2p": 8, "Sb 5s": 7, "Tl 6s": 4, "Sb 5p": 2, "Pb 6s": 1, "Tl 6p": 1, "the rest": 16}}, "structure": {"cell": {"a": 7.558, "c": 18.533}, "sites": [["Tl", "3a", 0, 0, -0.0001], ["Pb", "3a", 0, 0, 0.4975], ["Pb", "9b", 0.1677, 0.8323, 0.3343], ["Sb", "9b", 0.1663, 0.8337, 0.8337], ["O", "3a", 0, 0, 0.6197], ["O", "9b", 0.1311, 0.8689, 0.1819], ["O", "9b", 0.147, 0.853, 0.9381], ["O", "9b", 0.1839, 0.8161, 0.7283], ["O", "9b", 0.203, 0.797, 0.4858]], "relaxed_in": "r²SCAN", "starting_structure": "a guess, made by putting other elements into another crystal's structure, and relaxing or resizing it with learned potentials"}, "ground_state": {"method": "r²SCAN", "program": "our DFT code", "energy_above_hull_meV_per_atom": 0, "magnetic_order": "none"}, "run_times": {"this_property": ["Our DFT code, r²SCAN single point with density of states (21 atoms, 4×4×4 k-mesh, 9×9×9 k-mesh for the density of states): 64 s on 16 vCPUs (Intel Xeon)."]}}